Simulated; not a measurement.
{"formula": "Ta4MnNi", "space_group": "I422", "property": "Bader charges", "method": {"name": "r²SCAN, with Bader's analysis of the density", "program": "our DFT code", "known_error": "In our tests on over 100 crystals, our DFT code's and VASP's mean charges of an element differed by 0.01 e in the median, and by about 0.3 e at most, in perchlorates, where our DFT code's match a calculation with all the electrons."}, "notes": ["A Bader charge is not an oxidation state: in a salt it's usually smaller, and in an alloy it also counts how the atoms share the space.", "Our own script averages the atoms' charges, and gives any maximum of the density on a bond between two like atoms of a non-metal or metalloid to those atoms.", "Electrons between the atoms, as in an electride, count as an atom's unless the density has a maximum there.", "The values leave out spin–orbit coupling.", "The remaining notes are on the crystal's structure and ground state.", "r²SCAN can give a metal moments that are too large, or that the real one lacks, and can choose the wrong order."], "values": {"mean_charges_e": {"Ta": 0.57, "Mn": -0.84, "Ni": -1.44}, "mean_basin_volumes_Å3": {"Ta": 16.5, "Mn": 14.1, "Ni": 14.8}}, "structure": {"cell": {"a": 6.201, "c": 4.936}, "sites": [["Ta", "8j", 0.1603, 0.6603, 0.25], ["Mn", "2a", 0, 0, 0], ["Ni", "2b", 0, 0, 0.5]], "relaxed_in": "r²SCAN", "starting_structure": "a guess, made by putting other elements into another crystal's structure, and relaxing or resizing it with learned potentials"}, "ground_state": {"method": "r²SCAN", "program": "our DFT code", "energy_above_hull_meV_per_atom": 83, "magnetic_order": "ferromagnetic"}, "run_times": {"this_property": ["Our DFT code, r²SCAN single point with Bader charges (6 atoms, 10×10×10 k-mesh, spin-polarised): 1.9 min on 4 vCPUs (Intel Xeon)."]}}